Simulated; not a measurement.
{"formula": "Ag2ZnO4", "space_group": "I4_1/a", "property": "infrared spectrum", "method": {"name": "r²SCAN, from the harmonic vibrations at Γ and the Born charges", "program": "dft", "known_error": "In our tests of r²SCAN on 200 measured infrared and Raman lines of 41 crystals, half of the frequencies were within 1.6% and nine in ten within 7%, soft ones worst, but no intensity was compared with a measurement."}, "notes": ["By symmetry, the optical modes are 3Ag + 4Bg + 4Eg, seen in Raman spectra alone; 6Au + 6Eu, seen in infrared spectra alone; and 6Bu, seen in neither.", "Only a few kinds of bond are examined in naming a mode's motion, so it may also stretch others.", "The lines are at their harmonic, transverse frequencies, and a negative one is imaginary. Stability away from Γ wasn't calculated. Intensities are areas, averaged over directions and for a mole of the formula as it's written. A relative one has the largest as 100, and is null where symmetry forbids the line. Brackets give the direction of the field that is absorbed. Only the main shares of the kinetic energy are given.", "The remaining notes are on the crystal's structure and ground state.", "The gap of an oxide of Zn, Cd, In or tetravalent Sn in r²SCAN is often half the real one."], "caution": "Some of these results are doubtful; see the notes after them.", "structure": {"origin_choice": 2, "cell": {"a": 5.584, "c": 10.382}, "sites": [["Ag", "8c", 0, 0, 0], ["Zn", "4b", 0, 0.25, 0.625], ["O", "16f", 0.1885, 0.0622, 0.8381]], "relaxed_in": "r²SCAN", "starting_structure": "a guess, made by putting other elements into a structure that a learned potential had relaxed, and scaling its cell"}, "values": {"infrared_active_lines": 12, "strongest_line_cm-1": null, "as_calculated_for_the_unstable_structure": {"strongest_line_cm-1": 599, "its_intensity_km_per_mol": 988, "total_intensity_km_per_mol": 3117, "highest_polar_longitudinal_frequency_cm-1": 643, "lines": [{"frequency_cm-1": -34, "symmetry": "Au (∥ c)", "relative_intensity": 8, "raman_active": false, "kinetic_energy": "Zn 81%"}, {"frequency_cm-1": 18, "symmetry": "Bg", "relative_intensity": null, "raman_active": true, "kinetic_energy": "Zn 97%"}, {"frequency_cm-1": 125, "symmetry": "Bu", "relative_intensity": null, "raman_active": false, "kinetic_energy": "Ag 81%, O 19%"}, {"frequency_cm-1": 136, "symmetry": "Eu (⊥ c)", "relative_intensity": 0, "raman_active": false, "kinetic_energy": "Ag 81%"}, {"frequency_cm-1": 151, "symmetry": "Au (∥ c)", "relative_intensity": 0, "raman_active": false, "kinetic_energy": "Ag 76%, O 24%"}, {"frequency_cm-1": 157, "symmetry": "Eg", "relative_intensity": null, "raman_active": true, "kinetic_energy": "Zn 82%, O 18%"}, {"frequency_cm-1": 165, "symmetry": "Eu (⊥ c)", "relative_intensity": 12, "raman_active": false, "kinetic_energy": "Ag 56%, Zn 37%"}, {"frequency_cm-1": 196, "symmetry": "Au (∥ c)", "relative_intensity": 0, "raman_active": false, "kinetic_energy": "Ag 95%"}, {"frequency_cm-1": 200, "symmetry": "Bu", "relative_intensity": null, "raman_active": false, "kinetic_energy": "Ag 93%"}, {"frequency_cm-1": 216, "symmetry": "Eu (⊥ c)", "relative_intensity": 10, "raman_active": false, "kinetic_energy": "Ag 57%, Zn 26%, O 17%"}, {"frequency_cm-1": 231, "symmetry": "Ag", "relative_intensity": null, "raman_active": true, "kinetic_energy": "O 100%"}, {"frequency_cm-1": 274, "symmetry": "Bu", "relative_intensity": null, "raman_active": false, "kinetic_energy": "Ag 92%"}, {"frequency_cm-1": 284, "symmetry": "Eg", "relative_intensity": null, "raman_active": true, "kinetic_energy": "O 83%, Zn 17%", "motion": "stretches Zn–O"}, {"frequency_cm-1": 296, "symmetry": "Bg", "relative_intensity": null, "raman_active": true, "kinetic_energy": "O 97%", "motion": "stretches Zn–O"}, {"frequency_cm-1": 352, "symmetry": "Au (∥ c)", "relative_intensity": 4, "raman_active": false, "kinetic_energy": "O 88%"}, {"frequency_cm-1": 359, "symmetry": "Eu (⊥ c)", "relative_intensity": 24, "raman_active": false, "kinetic_energy": "O 83%", "motion": "stretches Zn–O"}, {"frequency_cm-1": 376, "symmetry": "Bu", "relative_intensity": null, "raman_active": false, "kinetic_energy": "O 88%"}, {"frequency_cm-1": 440, "symmetry": "Bg", "relative_intensity": null, "raman_active": true, "kinetic_energy": "O 99%", "motion": "stretches Ag–O"}, {"frequency_cm-1": 466, "symmetry": "Eg", "relative_intensity": null, "raman_active": true, "kinetic_energy": "O 99%", "motion": "stretches Zn–O and Ag–O"}, {"frequency_cm-1": 475, "symmetry": "Ag", "relative_intensity": null, "raman_active": true, "kinetic_energy": "O 100%", "motion": "stretches Ag–O and Zn–O"}, {"frequency_cm-1": 518, "symmetry": "Bu", "relative_intensity": null, "raman_active": false, "kinetic_energy": "O 89%", "motion": "stretches Ag–O"}, {"frequency_cm-1": 519, "symmetry": "Ag", "relative_intensity": null, "raman_active": true, "kinetic_energy": "O 100%", "motion": "stretches Ag–O"}, {"frequency_cm-1": 525, "symmetry": "Eu (⊥ c)", "relative_intensity": 64, "raman_active": false, "kinetic_energy": "O 81%, Ag 19%", "motion": "stretches Ag–O"}, {"frequency_cm-1": 526, "symmetry": "Au (∥ c)", "relative_intensity": 7, "raman_active": false, "kinetic_energy": "O 75%, Ag 25%", "motion": "stretches Ag–O"}, {"frequency_cm-1": 535, "symmetry": "Eg", "relative_intensity": null, "raman_active": true, "kinetic_energy": "O 100%", "motion": "stretches Ag–O"}, {"frequency_cm-1": 578, "symmetry": "Bg", "relative_intensity": null, "raman_active": true, "kinetic_energy": "O 100%", "motion": "stretches Ag–O"}, {"frequency_cm-1": 589, "symmetry": "Eu (⊥ c)", "relative_intensity": 85, "raman_active": false, "kinetic_energy": "O 86%", "motion": "stretches Ag–O"}, {"frequency_cm-1": 599, "symmetry": "Bu", "relative_intensity": null, "raman_active": false, "kinetic_energy": "O 89%", "motion": "stretches Ag–O"}, {"frequency_cm-1": 599, "symmetry": "Au (∥ c)", "relative_intensity": 100, "raman_active": false, "kinetic_energy": "O 85%", "motion": "stretches Ag–O"}]}}, "ground_state": {"method": "r²SCAN", "program": "dft", "energy_above_hull_meV_per_atom": 115, "magnetic_order": "none"}, "notes_on_the_results": {"notes": ["The second strongest line, at 589 cm⁻¹, is 85% as strong as the strongest, so a small error could make them change places. No line or strength counts as a value, since the structure is unstable.", "The Born charges, as means over directions and each element's atoms, are 2.00 for Ag, 2.70 for Zn and −1.67 for O. A line's dipole needn't follow from the mean Born charges, since their principal values run from 0.54 to 2.87 for Ag and from −2.72 to −0.86 for O.", "An imaginary frequency means that in r²SCAN the crystal would distort along that vibration. Moving the atoms along the vibration at 34i cm⁻¹ would lower the space group to I4_1."]}, "run_times": {"this_property": ["r²SCAN DFPT Γ-point phonons, permittivity and Born charges with their ground state (14 atoms, 128 k-points, further k-points of its own for the field's response): 42 s on 16 vCPUs (AMD EPYC).", "r²SCAN DFPT Γ-point phonons with their ground state (14 atoms, 600 k-points): 2.2 min on 16 vCPUs (AMD EPYC).", "Together these used 46 vCPU-minutes."]}}